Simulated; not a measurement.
{"series": "On bare β-Ga₂O₃(010), one Ga atom takes 3 Cl and then one THF after another", "what_changes": "their number", "about": "These values are gathered from the members' own records, and the series may have further members that aren't given here. A pair of members is compared in the methods that have both. The methods disagree on it if two put it in opposite orders, each by more than any stated margin, and it's otherwise too close to tell if one is within that margin. Signs are counted likewise. A percentage is null where the mean size is within the margin. Agreement between methods doesn't show that they're right.", "quantities": [{"quantity": "the energy of the whole removal from this site, in eV", "methods_and_checks": ["A model of a step in thermal atomic layer etching. Materials and reagents are varied systematically, so this pair needn't be a known or workable etch. Each value is the energy of its equation's right side less the left, so a large positive one is a very unfavourable step. What isn't in square brackets is a gas. Each gas is the one written molecule, though some would condense or form dimers, as those of Al and Ga do strongly. Plane-wave PAW DFT, with no zero-point terms. Learned potentials proposed the structures, r²SCAN+rVV10 converged them, and any other method is a single point on those. RPBE has no dispersion term, so can put a state that dispersion binds, as it does a large adsorbed molecule, far too high. This sort of step hasn't been checked against measurements on surfaces. With two or more ligands on the atom, one search alone can miss a far lower form. "], "members": [{"member": "1", "note": "[surface] + 3 HCl + THF → [vacancy, 3 H] + GaCl₃(THF). Around the vacancy, 1 of the surface's own O has changed site. That state's energy includes this, on which the methods can differ much. The whole face can rebuild to a lower form.", "r²SCAN+rVV10": -5.22, "HSE06-D3(BJ)": -5.17, "rev-vdW-DF2": -4.81, "RPBE": -4.59, "ωB97M-V": -5.16}, {"member": "2", "note": "[surface] + 3 HCl + 2 THF → [vacancy, 3 H] + GaCl₃(THF)₂. Around the vacancy, 1 of the surface's own O has changed site. That state's energy includes this, on which the methods can differ much. The whole face can rebuild to a lower form.", "r²SCAN+rVV10": -5.76, "HSE06-D3(BJ)": -5.61, "rev-vdW-DF2": -5.25, "RPBE": -4.5, "ωB97M-V": -5.72}], "agreement": {"margin": 0.03, "all methods but RPBE": {"on_each_member's_sign": {"agree": 2, "disagree": 0}, "on_each_pair's_order": {"agree": 1, "disagree": 0}}, "all methods": {"on_each_member's_sign": {"agree": 2, "disagree": 0}, "on_each_pair's_order": {"agree": 0, "disagree": 1}}, "HSE06-D3(BJ) against r²SCAN+rVV10": {"on_each_member's_sign": {"agree": 2, "disagree": 0}, "on_each_pair's_order": {"agree": 1, "disagree": 0}, "mean_difference": 0.1, "mean_absolute_difference_as_percent_of_the_mean_size": 1.8, "mean_absolute_difference_in_changes_between_members_as_percent_of_their_mean_size": 18.5}, "rev-vdW-DF2 against r²SCAN+rVV10": {"on_each_member's_sign": {"agree": 2, "disagree": 0}, "on_each_pair's_order": {"agree": 1, "disagree": 0}, "mean_difference": 0.46, "mean_absolute_difference_as_percent_of_the_mean_size": 8.4, "mean_absolute_difference_in_changes_between_members_as_percent_of_their_mean_size": 18.5}, "ωB97M-V against r²SCAN+rVV10": {"on_each_member's_sign": {"agree": 2, "disagree": 0}, "on_each_pair's_order": {"agree": 1, "disagree": 0}, "mean_difference": 0.05, "mean_absolute_difference_as_percent_of_the_mean_size": 0.9, "mean_absolute_difference_in_changes_between_members_as_percent_of_their_mean_size": 3.7}, "RPBE against r²SCAN+rVV10": {"on_each_member's_sign": {"agree": 2, "disagree": 0}, "on_each_pair's_order": {"agree": 0, "disagree": 1}, "mean_difference": 0.945, "mean_absolute_difference_as_percent_of_the_mean_size": 17.2, "mean_absolute_difference_in_changes_between_members_as_percent_of_their_mean_size": 116.7}}}, {"quantity": "the energy of the whole removal from the bulk crystal, in eV", "methods_and_checks": ["A model of a step in thermal atomic layer etching. Materials and reagents are varied systematically, so this pair needn't be a known or workable etch. Each value is the energy of its equation's right side less the left, so a large positive one is a very unfavourable step. What isn't in square brackets is a gas. Each gas is the one written molecule, though some would condense or form dimers, as those of Al and Ga do strongly. Plane-wave PAW DFT, with no zero-point terms. Learned potentials proposed the structures, r²SCAN+rVV10 converged them, and any other method is a single point on those. RPBE has no dispersion term, so can put a state that dispersion binds, as it does a large adsorbed molecule, far too high. This sort of step hasn't been checked against measurements on surfaces. With two or more ligands on the atom, one search alone can miss a far lower form. "], "members": [{"member": "1", "note": "[Ga's share of the crystal] + 3 HCl + THF → GaCl₃(THF) + 1.5 H₂O.", "r²SCAN+rVV10": -1.24, "HSE06-D3(BJ)": -1.29, "rev-vdW-DF2": -1.29, "RPBE": -1.67, "ωB97M-V": -1.23}, {"member": "2", "note": "[Ga's share of the crystal] + 3 HCl + 2 THF → GaCl₃(THF)₂ + 1.5 H₂O.", "r²SCAN+rVV10": -1.78, "HSE06-D3(BJ)": -1.73, "rev-vdW-DF2": -1.72, "RPBE": -1.58, "ωB97M-V": -1.78}], "agreement": {"margin": 0.03, "all methods but RPBE": {"on_each_member's_sign": {"agree": 2, "disagree": 0}, "on_each_pair's_order": {"agree": 1, "disagree": 0}}, "all methods": {"on_each_member's_sign": {"agree": 2, "disagree": 0}, "on_each_pair's_order": {"agree": 0, "disagree": 1}}, "HSE06-D3(BJ) against r²SCAN+rVV10": {"on_each_member's_sign": {"agree": 2, "disagree": 0}, "on_each_pair's_order": {"agree": 1, "disagree": 0}, "mean_difference": 0.0, "mean_absolute_difference_as_percent_of_the_mean_size": 3.3, "mean_absolute_difference_in_changes_between_members_as_percent_of_their_mean_size": 18.5}, "rev-vdW-DF2 against r²SCAN+rVV10": {"on_each_member's_sign": {"agree": 2, "disagree": 0}, "on_each_pair's_order": {"agree": 1, "disagree": 0}, "mean_difference": 0.005, "mean_absolute_difference_as_percent_of_the_mean_size": 3.6, "mean_absolute_difference_in_changes_between_members_as_percent_of_their_mean_size": 20.4}, "ωB97M-V against r²SCAN+rVV10": {"on_each_member's_sign": {"agree": 2, "disagree": 0}, "on_each_pair's_order": {"agree": 1, "disagree": 0}, "mean_difference": 0.005, "mean_absolute_difference_as_percent_of_the_mean_size": 0.3, "mean_absolute_difference_in_changes_between_members_as_percent_of_their_mean_size": 1.9}, "RPBE against r²SCAN+rVV10": {"on_each_member's_sign": {"agree": 2, "disagree": 0}, "on_each_pair's_order": {"agree": 0, "disagree": 1}, "mean_difference": -0.115, "mean_absolute_difference_as_percent_of_the_mean_size": 20.9, "mean_absolute_difference_in_changes_between_members_as_percent_of_their_mean_size": 116.7}}}]}